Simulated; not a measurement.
{"formula": "Ra2ScOsO6", "space_group": "Fm-3m", "property": "Bader charges", "method": {"name": "r²SCAN, with Bader's analysis of the density", "program": "our DFT code", "known_error": "In our tests on over 100 crystals, our DFT code's and VASP's mean charges of an element differed by 0.01 e in the median, and by about 0.3 e at most, in perchlorates, where our DFT code's match a calculation with all the electrons."}, "notes": ["A Bader charge is not an oxidation state: in a salt it's usually smaller, and in an alloy it also counts how the atoms share the space.", "Our own script averages the atoms' charges, and gives any maximum of the density on a bond between two like atoms of a non-metal or metalloid to those atoms.", "The values leave out spin–orbit coupling.", "The remaining notes are on the crystal's structure and ground state.", "Nearly all the compounds of Ra from which the hull is built are copies of like elements' compounds, so a missing competing phase is likelier than usual.", "The magnetic orders were compared without spin–orbit coupling, which is strong on Os, and can change which is lowest.", "r²SCAN can choose the wrong magnetic order, or give one to a crystal that really has none."], "caution": "The crystal's structure or ground state is in some doubt; see the notes after the results.", "structure": {"cell": {"a": 8.257}, "sites": [["Ra", "8c", 0.25, 0.25, 0.25], ["Sc", "4a", 0, 0, 0], ["Os", "4b", 0.5, 0.5, 0.5], ["O", "24e", 0.2592, 0, 0]], "relaxed_in": "r²SCAN", "starting_structure": "a guess, made by putting other elements into another crystal's structure, with its cell estimated from like compounds, by learned potentials and a fit to DFT's volumes"}, "values": {"mean_charges_e": {"Ra": 1.62, "Sc": 2.08, "Os": 2.28, "O": -1.27}, "mean_basin_volumes_Å3": {"Ra": 23.4, "Sc": 8.5, "Os": 10.7, "O": 12.4}}, "ground_state": {"method": "r²SCAN", "program": "our DFT code", "energy_above_hull_meV_per_atom": 0, "magnetic_order": "antiferromagnetic"}, "notes_on_the_results": {"notes": ["The remaining notes are on the crystal's structure and ground state.", "Without a U, the gap in r²SCAN of a compound with moments on an open d shell can be several times too narrow."]}, "run_times": {"this_property": ["Our DFT code, r²SCAN single point with Bader charges (20 atoms, 150 k-points, spin-polarised): 14 s on 16 vCPUs (Intel Xeon)."]}}